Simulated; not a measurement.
{"property": "segregation of a dopant, solute or vacancy to a planar fault", "host": "InAs", "host_structure": "zinc-blende", "fault": "antiphase boundary on (1 1 0)", "guest": "Ca on a site of In, at a charge of −1", "series": ["Guests on sites of In at the antiphase boundary on (1 1 0) in zinc-blende InAs"], "definition": "A segregation energy is that of the cell with the guest at a site, less that with it at the reference, 7.5 Å from the fault's middle. A negative one means that the fault binds the guest. The two elements change places across the boundary, so that as built like atoms bond, as many of each. As the clean fault relaxed, its two sides moved 0.6 Å sideways from the ideal structure's. The cell has a uniform background of opposite charge, and no free carriers. The record is for this charge alone, which needn't be the stable one.", "method": "r²SCAN, with plane waves and PAW, in a fixed periodic cell of 128 sites, in which the faults lie 17 Å apart and the guest 10.6 Å from its images. The learned potential PET-MAD, which knows no charge, relaxed 16 starts, with the guest or its neighbours pushed off each site. r²SCAN relaxed every atom, from each ideal site and from a form off it, shaken and without symmetry. The plane waves faded out smoothly about a cutoff of 390 eV, with Gaussian smearing of 0.01 eV, and energies are taken to zero width. The k-mesh was 2×2×1, shifted off Γ. The DFT code's search for lower electronic states ran on each final structure, and included magnetic ones. HSE06 and PBEsol repeated the main sites as single points on r²SCAN's structures, at 300 and 300 eV. The structures were scaled by 0.996 for PBEsol, which brings the pure host to that functional's own volume. There is no spin–orbit coupling, and no vibration or temperature. Neighbours are listed out to 3.23 Å, or to 1.22 times the nearest one's distance if that is more.", "known_errors": "No segregation energy has been checked against a measurement. Wider or longer cells moved ten guests' energies by 0.003 eV (3%) on average, and at most by 0.019. A search with about three times the starts, and harder shakes, changed one of 32 cases drawn at random by over 0.01 eV: an interstitial H, by 0.08. None of those guests had a lone pair.", "doubts": ["Some of these results are doubtful; see the notes after them."], "segregation_energy_on_the_site_nearest_the_fault's_middle_eV": {"r2SCAN": 0.736, "HSE06": 0.747, "PBEsol": 0.631}, "agreement": "The methods agree on the sign. They span 0.116, or 16% of their mean size.", "lowest_site_near_the_fault": {"height_ang": -3.22, "segregation_energy_eV": {"r2SCAN": -0.139, "HSE06": -0.141, "PBEsol": -0.135}}, "sites": [{"height_ang": -1.04, "segregation_energy_eV": {"r2SCAN": 0.736, "HSE06": 0.747, "PBEsol": 0.631}, "r2SCAN": {"without_the_guest": {"neighbours_ang": "1 As at 2.645, 2 As at 2.674, 1 In at 2.766", "bader_charge_e": 0.59}, "neighbours_ang": "3 As at 2.781, 1 In at 3.020", "move_off_the_site_ang": 0.43, "bader_charge_e": 1.4, "gap_on_a_mesh_that_misses_the_band_edges_eV": 0.98}}, {"height_ang": -3.22, "segregation_energy_eV": {"r2SCAN": -0.139, "HSE06": -0.141, "PBEsol": -0.135}, "r2SCAN": {"without_the_guest": {"neighbours_ang": "2 As at 2.641, 1 As at 2.658, 1 As at 2.696", "bader_charge_e": 0.84}, "neighbours_ang": "2 As at 2.797, 1 As at 2.817, 1 As at 2.831", "move_off_the_site_ang": 0.09, "bader_charge_e": 1.43, "gap_on_a_mesh_that_misses_the_band_edges_eV": 1.13}}, {"height_ang": -5.46, "segregation_energy_eV": {"r2SCAN": 0.071}, "r2SCAN": {"without_the_guest": {"neighbours_ang": "2 As at 2.638, 2 As at 2.645", "bader_charge_e": 0.84}, "neighbours_ang": "3 As at 2.793, 1 As at 2.797", "move_off_the_site_ang": 0.02, "bader_charge_e": 1.43, "gap_on_a_mesh_that_misses_the_band_edges_eV": 1.17}}, {"height_ang": -7.54, "role": "the reference", "stands_at_eV": 0.0, "r2SCAN": {"without_the_guest": {"neighbours_ang": "3 As at 2.647, 1 As at 2.651", "bader_charge_e": 0.84}, "neighbours_ang": "2 As at 2.800, 2 As at 2.808", "move_off_the_site_ang": 0.09, "bader_charge_e": 1.43, "gap_on_a_mesh_that_misses_the_band_edges_eV": 1.24}}], "clean_fault_r2SCAN": {"energy_mJ_per_m2": 436, "expansion_along_the_normal_ang": 0.04, "volume_for_each_site_ang3": 28.57}, "perfect_crystal_r2SCAN": {"space_group": "F-43m (216)", "unstrained_cell_to_which_the_indices_refer": {"a_ang": 6.109, "b_ang": 6.109, "c_ang": 6.109, "alpha": 90.0, "beta": 90.0, "gamma": 90.0}, "bulk_modulus_at_fixed_shape_and_sites_GPa": 57, "unstrained_gap_eV": 0.09}, "structures_r2SCAN": {"about": "The atoms are those nearest the guest, in Å from it, with z along the fault's normal.", "cell_ang": [[8.64, -6.109, 0.0], [8.64, 6.109, 0.0], [0.0, 0.0, 34.639]], "at_a_height_of_-1.04_ang": ["Ca 0.000 0.000 0.000", "As -0.001 -1.814 -2.104", "As 2.381 1.415 0.266", "As -2.381 1.414 0.267", "In -0.001 -2.118 2.153", "As 2.199 2.455 2.465", "As -2.201 2.455 2.465", "In -0.001 -0.219 -4.162", "In 2.239 2.970 -1.883", "In -2.241 2.970 -1.883", "In 2.161 -3.248 -1.917", "In -2.163 -3.248 -1.917", "In 4.360 -0.321 0.310", "In -4.361 -0.321 0.310", "In -0.001 3.971 2.372", "As -0.001 -0.827 4.557", "As 2.134 1.370 -4.042", "As -2.135 1.370 -4.042", "As -0.001 4.399 -1.979"], "at_the_reference": ["Ca 0.000 0.000 0.000", "As -2.240 1.672 -0.163", "As 2.240 1.672 -0.163", "As 0.000 -1.536 -2.349", "As 0.000 -1.602 2.308", "In 2.161 -3.034 2.050", "In -2.161 -3.034 2.050", "In 0.000 0.083 4.290", "In -2.211 3.156 1.973", "In 2.211 3.156 1.973", "In 4.333 0.121 -0.086", "In -4.333 0.121 -0.086", "In -2.146 -3.013 -2.358", "In 2.146 -3.013 -2.358", "In 0.000 0.035 -4.416", "In -2.210 3.157 -2.305", "In 2.210 3.157 -2.305"]}, "notes_on_the_results": {"doubts": ["The two farthest sites differ by 0.071 eV, or 10% of the largest energy near the fault, so the reference is that uncertain."]}, "run_times": ["r²SCAN relaxation of the perfect crystal, in the DFT code (2 atoms): 10 s on 8 vCPUs (AMD EPYC).", "a search of a boundary's structures on the learned potential PET-MAD (32 atoms): 30 s on 16 vCPUs (AMD EPYC).", "r²SCAN relaxation of a fault, with single points of it and of the perfect crystal, in the DFT code (32 atoms): 606 s on 16 vCPUs (AMD EPYC 9755).", "a search of a guest's sites and forms on the learned potential PET-MAD (128 atoms): 65 s on 16 vCPUs (AMD EPYC).", "r²SCAN runs of the wide cell without a guest, in the DFT code, 2 runs (128 atoms): 23 to 507 s each on 16 vCPUs (AMD EPYC, Intel Xeon).", "r²SCAN relaxation and single point of a guest at one site, in the DFT code, 8 runs (128 atoms): 357 to 1,139 s each on 16 vCPUs (AMD EPYC, Intel Xeon).", "HSE06 single points on r²SCAN's structures, in the DFT code (128 atoms): 1,504 s on 32 vCPUs (AMD EPYC 9755).", "PBEsol search for the perfect crystal's volume, in the DFT code (2 atoms): 4 s on 8 vCPUs (AMD EPYC).", "PBEsol single points on r²SCAN's structures, in the DFT code, 3 runs (128 atoms): 241 to 293 s each on 16 vCPUs (AMD EPYC 9755, Intel Xeon)."]}